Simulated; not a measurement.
{"formula": "RbTa3O6(SeO3)2", "space_group": "P-3m1", "property": "orbital make-up of the electronic states", "method": {"name": "r²SCAN, with Löwdin's projections of the states", "program": "our DFT code", "known_error": "In our tests on 61 crystals, our DFT code and VASP agreed within 0.05 eV on a centre and 1 point on a share nine times in ten, but another choice of orbitals often changes a share by 10 to 60% of itself, and typically moves a centre by 0.1 eV, or by 0.3 for an early metal's d and 0.7 for a metal's p."}, "notes": ["Our DFT code projects the states on free atoms' orbitals, made orthogonal by Löwdin's method, and our own script averages over energy, so counts and shares are approximate.", "A shell's centre is the mean energy of the middle 80% of its filled states, over all its element's atoms, and its marks are the means around their 10% and 90% points. Its count includes its share of the bonds, so a formally empty shell has one too.", "What a shell has below the lowest energy that is counted, as in the 2s bands of N, O and F, is left out, so its count can be short.", "Energies are from the valence-band top, and states are counted down to −12 eV, or −17 for Rb 4p. A shell may have gaps between its marks, so its centre is a mean and needn't be a level. Weight in a distant band can pull a mark far out, and the centre too.", "The shares of the highest filled and the lowest empty state are means over any states that are degenerate with them. Those within 0.3 eV can differ, since a flatter band nearby can outweigh that state.", "The rest of the states lies in shells that aren't named, such as most elements' outer s, or in no orbital, as between the atoms. Most metals' empty p shells aren't projected on, so their neighbours' counts and shares take in part of that weight.", "These states are calculated without spin–orbit coupling, which would split Rb 4p, Se 4p and Ta 5d.", "The remaining notes are on the crystal's structure and ground state.", "In a wide-gap oxide of Ti, V, Nb, Ta, Mo or W, the gap in r²SCAN is typically 0 to 15% below the measured edge of absorption, by our tests."], "structure": {"cell": {"a": 5.541, "c": 10.299}, "sites": [["Rb", "1a", 0, 0, 0], ["Ta", "1b", 0, 0, 0.5], ["Ta", "2d", "1/3", "2/3", 0.2941], ["Se", "2d", "1/3", "2/3", 0.7594], ["O", "6i", 0.1657, 0.8343, 0.3877], ["O", "6i", 0.4926, 0.5074, 0.8352]], "relaxed_in": "r²SCAN", "starting_structure": "a guess, made by putting other elements into another crystal's structure, and relaxing or resizing it with learned potentials"}, "values": {"filled_shells": {"Rb 4p": {"electrons_per_atom": 6.0, "centre_eV": -8.29, "lower_mark_eV": -8.4, "upper_mark_eV": -8.2}, "Ta 5d": {"electrons_per_atom": 2.3, "centre_eV": -3.77, "lower_mark_eV": -5.7, "upper_mark_eV": -1.9}, "Se 4p": {"electrons_per_atom": 2.1, "centre_eV": -4.73, "lower_mark_eV": -5.8, "upper_mark_eV": -0.8}, "O 2p": {"electrons_per_atom": 4.9, "centre_eV": -2.46, "lower_mark_eV": -5.4, "upper_mark_eV": -0.5}}, "shares_within_0.3_eV_of_the_valence_band_top_percent": {"O 2p": 95, "Se 4p": 2, "the rest": 3}, "shares_within_0.3_eV_of_the_conduction_band_bottom_percent": {"Ta 5d": 90, "O 2p": 4, "Se 4p": 4, "the rest": 3}, "shares_of_the_highest_filled_state_percent": {"O 2p": 100}, "shares_of_the_lowest_empty_state_percent": {"Ta 5d": 88, "Se 4p": 4, "O 2p": 3, "the rest": 5}}, "ground_state": {"method": "r²SCAN", "program": "our DFT code", "energy_above_hull_meV_per_atom": 0, "magnetic_order": "none"}, "notes_on_the_results": {"notes": ["The highest energy at which Rb 4p holds most of the states is −8.24 eV, and the next band begins 2.40 eV above that."]}, "run_times": {"this_property": ["Our DFT code, r²SCAN single point with density of states (18 atoms, 108 k-points, 864-point k-mesh for the density of states): 22 s on 16 vCPUs (Intel Xeon)."]}}